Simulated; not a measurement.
{"title": "Diffusion of Br through TiAl₃, as an interstitial", "series": ["Br in intermetallic compounds, between the sites", "Light impurities in TiAl₃, between the sites"], "method": "Plane-wave PAW DFT in VASP 6.6.1, in a neutral periodic cell of the ideal crystal, of fixed size, with no spin–orbit coupling. The supercells have no spin, though PBEsol tested the guest's main structures for a moment. The learned potentials PET-MAD-S 1.6 and PET-OMat-S 1.0 proposed structures and shaped the optimiser's steps, and give none of the values. r²SCAN relaxed them with quicker settings: a coarse 2×2×2 k-mesh, a smearing of 0.2 eV, a cutoff of 400 eV, and softer PAW datasets, some with fewer semicore shells. Those also gave the guest's force constants, by central differences with the host held still. Its final energies are single points at 500 eV, with the recommended or harder datasets, on a 5×5×4 mesh in the coarse mesh's density (Harris's energy), extrapolated from a smearing of 0.1 eV to none. For those each structure was given any symmetry that it had within 0.1 Å, and stretched to those datasets' lattice, which was relaxed at 800 eV. r²SCAN+rVV10, PBEsol and RPBE gave single points at those structures on the coarse mesh, stretched to each one's own lattice (for r²SCAN+rVV10 only to first order, by the pressure), and take r²SCAN's correction for the mesh and its force constants. Each relaxed its own gases and elements.", "search": "Between them the potentials found 23 forms and tried 117 paths. r²SCAN's runs on those that could matter numbered 26 for single points, 1 for relaxations and 4 for searches for saddles. Each new saddle that converged was followed down to its ends. Twenty random cases were searched again, harder and from another seed but with the same potentials. They gave no path that was over 0.02 eV (1%) lower. The guest may push out a host atom that stays near, but the crystal has no other defect. In a real film, grain boundaries are often much faster than the lattice.", "definitions": "A migration barrier is the highest saddle of the lowest path found on which the guest can travel without end in those directions, over its lowest form. Directions are on the conventional cell's three axes. The diffusivity is a lone interstitial's, from harmonic transition-state theory for each hop found, summed over the crystal's network of them. It counts only the guest's own vibrations, and leaves out the host's, tunnelling, recrossing, expansion, melting and changes of phase. The theory fails where a barrier is under a few kT, and an error of 0.1 eV is 0.75 decades at 400 °C. The activation energy and D₀ are those of the tangent to ln D against 1/kT. The permeability is the interstitials' steady flux times a film's thickness, with 1 bar of each named gas on one side and no guest on the other. It assumes a dilute solution, surfaces in equilibrium with the gases, and that no compound of the guest forms, so under a reactive gas it's only a coefficient, to be scaled down to the guest's real activity. A relaxation volume is the defect's swelling of the crystal at a fixed shape: the rise in the cell's pressure times its volume, over the bulk modulus for an even scaling of the perfect crystal. A free crystal's can differ much where the crystal is anisotropic or its atoms shift under pressure, and a small one even in sign. The strain energy is roughly what the even swelling would release, and hasn't been taken off.", "known_errors": "We found no sound measurement for this sort of guest and host, so these values are unchecked. In tests, a still finer mesh moved barriers by up to 0.04 eV (3%) in eight cases, harder datasets at 600 eV by up to 0.01 eV (1%) in six, and a self-consistent density by as much in five. The fine mesh's own correction can be 0.2 eV (about 10%), so the path that the coarse one chose may not be quite the lowest. The cell's size wasn't tested. Relaxation volumes come from the coarse mesh, and were up to 12% off for five interstitials, and probably about 20% for copper's vacancy, though one doubtful test gave 50%. A hop that seemed to lie well under the highest had only one single point, which can miss its top.", "host": {"name": "TiAl₃", "structure": "TiAl₃ type", "space_group": "I4/mmm (139)", "r²SCAN lattice constants, Å": [3.824, 3.824, 8.559], "r²SCAN bulk modulus, under a uniform stretch with no relaxation, GPa": 115, "supercell": "108 sites, about 11 Å or more from their images", "formation energy, eV per atom": {"r²SCAN": -0.44, "r²SCAN+rVV10": -0.44, "PBEsol": -0.4, "RPBE": -0.39}, "r²SCAN mean Bader charges, e": {"Ti": 0.91, "Al": -0.31}}, "traps": "In r²SCAN, the Al vacancy binds this guest by 5.22 eV. In r²SCAN, the Ti vacancy binds this guest by 3.54 eV. That vacancy isn't a plain one: with the guest a host atom takes another element's site. With vacancies in equilibrium, r²SCAN has at most about 10^-19 of the guests as interstitials at 400 °C. So a measured diffusivity would be that much lower, unless the guest moves faster with vacancies, which wasn't calculated. Such traps lower the effective diffusivity, but not the steady permeation by interstitials.", "values": {"migration barrier within the (0 0 1) plane, eV": {"static": {"r²SCAN": 1.13, "r²SCAN+rVV10": 1.14, "PBEsol": 0.91, "RPBE": 0.98}, "with zero-point energies": {"r²SCAN": 1.13, "r²SCAN+rVV10": 1.15, "PBEsol": 0.91, "RPBE": 0.99}}, "migration barrier in all three dimensions, eV": {"static": {"r²SCAN": 1.38, "r²SCAN+rVV10": 1.39, "PBEsol": 1.22, "RPBE": 1.2}, "with zero-point energies": {"r²SCAN": 1.38, "r²SCAN+rVV10": 1.39, "PBEsol": 1.22, "RPBE": 1.2}}, "agreement": "r²SCAN, r²SCAN+rVV10, PBEsol and RPBE put the lowest static barrier from 0.91 to 1.14 eV, a spread of 20% of r²SCAN's value.", "diffusivity in the fastest direction": {"direction, in r²SCAN at 400 °C": "within the (0 0 1) plane", "log₁₀ D, with D in m²/s": {"100 °C": {"r²SCAN": -22.9, "r²SCAN+rVV10": -23.1, "PBEsol": -19.9, "RPBE": -20.9}, "400 °C": {"r²SCAN": -16.1, "r²SCAN+rVV10": -16.2, "PBEsol": -14.5, "RPBE": -15.0}, "800 °C": {"r²SCAN": -12.9, "r²SCAN+rVV10": -12.9, "PBEsol": -11.9, "RPBE": -12.1}}, "activation energy at 400 °C, eV": {"r²SCAN": 1.14, "r²SCAN+rVV10": 1.15, "PBEsol": 0.91, "RPBE": 0.99}, "log₁₀ D₀ at 400 °C, with D₀ in m²/s": {"r²SCAN": -7.6, "r²SCAN+rVV10": -7.6, "PBEsol": -7.7, "RPBE": -7.5}}, "diffusivity in the slowest direction": {"direction, in r²SCAN at 400 °C": "along [0 0 1]", "log₁₀ D, with D in m²/s": {"100 °C": {"r²SCAN": -25.4, "r²SCAN+rVV10": -25.6, "PBEsol": -22.9, "RPBE": -23.2}, "400 °C": {"r²SCAN": -17.5, "r²SCAN+rVV10": -17.6, "PBEsol": -15.6, "RPBE": -16.3}, "800 °C": {"r²SCAN": -13.9, "r²SCAN+rVV10": -14.0, "PBEsol": -12.5, "RPBE": -13.1}}, "activation energy at 400 °C, eV": {"r²SCAN": 1.3, "r²SCAN+rVV10": 1.31, "PBEsol": 1.17, "RPBE": 1.13}, "log₁₀ D₀ at 400 °C, with D₀ in m²/s": {"r²SCAN": -7.8, "r²SCAN+rVV10": -7.8, "PBEsol": -6.9, "RPBE": -7.8}}, "log₁₀ of the permeability in the fastest direction, in atoms m⁻¹ s⁻¹": {"under Br₂": {"100 °C": {"r²SCAN": -61.5, "r²SCAN+rVV10": -59.5, "PBEsol": -53.0, "RPBE": -60.2}, "400 °C": {"r²SCAN": -26.4, "r²SCAN+rVV10": -25.4, "PBEsol": -21.8, "RPBE": -25.7}, "800 °C": {"r²SCAN": -10.1, "r²SCAN+rVV10": -9.4, "PBEsol": -7.2, "RPBE": -9.6}}, "under HBr and H₂": {"100 °C": {"r²SCAN": -69.2, "r²SCAN+rVV10": -67.1, "PBEsol": -60.5, "RPBE": -67.0}, "400 °C": {"r²SCAN": -30.9, "r²SCAN+rVV10": -29.8, "PBEsol": -26.2, "RPBE": -29.7}, "800 °C": {"r²SCAN": -13.0, "r²SCAN+rVV10": -12.3, "PBEsol": -10.1, "RPBE": -12.3}}}}, "the lowest form, in r²SCAN": {"form": "The guest is on a site of Al, 0.47 Å from its centre. Site with no atom of its own within 0.7 Å: Al (3.2 Å from the guest). An atom of Al (2.5 Å from the guest) lies off the sites, or shares one. An atom of Al (3.9 Å from the guest) lies off the sites, or shares one.", "guest's nearest atoms' distances, Å": {"Al": [2.48, 2.62, 2.62, 2.81, 3.12, 3.12], "Ti": [2.61, 2.79, 2.79]}, "guest's Bader charge, e": -1.2, "guest's Bader volume, Å³": 22.1, "quanta of the guest's vibrations, meV": [14, 16, 22], "relaxation volume, Å³": 27.7, "strain energy of the fixed cell, eV": 0.16, "atoms around the guest (x y z from it, Å)": "Al 0.00 2.36 0.76; Ti 0.00 -1.43 -2.18; Al 2.07 -1.60 -0.07; Al -2.07 -1.60 -0.07; Ti 1.83 0.49 2.05; Ti -1.83 0.49 2.05; Al 0.00 -1.57 2.34; Al 1.98 0.49 -2.37; Al -1.98 0.49 -2.37; Ti 0.00 2.42 -2.17; Al 2.21 2.47 -0.22; Al -2.21 2.47 -0.22; Al 0.00 -3.39 -0.05"}, "the highest saddle for travel within the (0 0 1) plane, in r²SCAN": {"on a hop in which": "an atom of Al moves 1.88 Å and the guest moves 1.52 Å", "form": "The guest lies 1.24 Å from the nearest site, which is one of Al. Site with no atom of its own within 0.7 Å: Al (1.2 Å from the guest). An atom of Al (2.2 Å from the guest) lies off the sites, or shares one.", "guest's nearest atoms' distances, Å": {"Al": [2.2, 2.46, 2.46], "Ti": [2.32, 2.45]}, "guest's Bader charge, e": -1.46, "guest's Bader volume, Å³": 21.4, "quanta of the guest's vibrations, meV": [20, 25, 38], "relaxation volume, Å³": 33.4, "strain energy of the fixed cell, eV": 0.24, "atoms around the guest (x y z from it, Å)": "Al -0.87 0.00 -2.02; Ti 2.04 0.00 1.09; Ti -2.25 0.00 0.96; Al -0.22 2.06 1.33; Al -0.22 -2.06 1.33; Al 1.76 1.98 -1.26; Al 1.76 -1.98 -1.26; Al -0.21 0.00 3.18; Al -2.23 2.05 -1.25; Al -2.23 -2.05 -1.25"}, "the highest saddle for travel in all three dimensions, in r²SCAN": {"on a hop in which": "the guest moves 2.15 Å, an atom of Al moves 1.92 Å and an atom of Al moves 1.92 Å", "form": "The guest lies 1.35 Å from the nearest site, which is one of Al. Sites with no atom of their own within 0.7 Å: Al (1.4 Å from the guest), Al (1.4 Å from the guest). An atom of Al (2.3 Å from the guest) lies off the sites, or shares one. An atom of Al (2.3 Å from the guest) lies off the sites, or shares one.", "guest's nearest atoms' distances, Å": {"Al": [2.29, 2.29, 2.79, 2.79], "Ti": [2.53, 2.53]}, "guest's Bader charge, e": -1.35, "guest's Bader volume, Å³": 21.6, "quanta of the guest's vibrations across the path, meV": [19, 29], "relaxation volume, Å³": 32.6, "strain energy of the fixed cell, eV": 0.23, "atoms around the guest (x y z from it, Å)": "Al -1.18 -1.94 -0.26; Al 1.18 1.94 0.26; Ti -0.91 1.00 2.14; Ti 0.91 -1.00 -2.14; Al 1.01 -1.01 2.40; Al -1.01 1.01 -2.40; Al 2.91 -0.93 0.05; Al -2.91 0.93 -0.05; Al 1.11 -3.01 0.06; Al -1.11 3.01 -0.06"}, "path": {"about": "These hops can be repeated without end, with any steps between forms that differ by under 0.35 Å, which are taken to have no barrier and aren't listed. Energies here are r²SCAN's with the quicker settings, which can be 0.1 eV or more off, over form A, which is the lowest. A form with no energy wasn't fully relaxed in DFT, and its shape may be a learned potential's.", "forms": {"A": {"energy, eV": 0.0, "form": "The guest is on a site of Al, 0.47 Å from its centre. Site with no atom of its own within 0.7 Å: Al (3.2 Å from the guest). An atom of Al (2.5 Å from the guest) lies off the sites, or shares one. An atom of Al (3.9 Å from the guest) lies off the sites, or shares one.", "guest's nearest atoms' distances, Å": {"Al": [2.48, 2.62, 2.62, 2.81, 3.12, 3.12], "Ti": [2.61, 2.79, 2.79]}}, "B": {"energy, eV": null, "form": "The guest lies 1.38 Å from the nearest site, which is one of Al. Site with no atom of its own within 0.7 Å: Al (1.4 Å from the guest). An atom of Al (2.2 Å from the guest) lies off the sites, or shares one.", "guest's nearest atoms' distances, Å": {"Al": [2.23, 2.42, 2.42], "Ti": [2.37, 2.37]}}}, "hops": [{"from": "A", "to": "B", "in which": "an atom of Al moves 1.88 Å and the guest moves 1.52 Å", "top, eV": 1.05}, {"from": "B", "to": "A", "in which": "an atom of Al moves 1.88 Å and the guest moves 1.52 Å", "top, eV": 1.05}, {"from": "A", "to": "A", "in which": "the guest moves 2.04 Å, an atom of Al moves 1.93 Å and an atom of Al moves 1.93 Å", "top, eV": 1.01}]}, "notes_on_the_results": {"doubts": ["At a limiting saddle it's mostly the host's atoms that move, so its prefactor assumes a quantum of 20 meV for them."]}, "run_times": ["a perfect crystal, relaxed in r²SCAN in VASP, 4 runs (1 to 4 atoms): 50 to 917 s each on 32 vCPUs (AMD EPYC, Intel Xeon).", "a perfect crystal, relaxed in PBEsol in VASP, 3 runs (1 to 4 atoms): 27 to 326 s each on 32 vCPUs (AMD EPYC).", "a perfect crystal, relaxed in RPBE in VASP, 3 runs (1 to 4 atoms): 27 to 406 s each on 32 vCPUs (AMD EPYC).", "a perfect crystal, relaxed in r²SCAN+rVV10 in VASP, 3 runs (1 to 4 atoms): 52 to 873 s each on 32 vCPUs (AMD EPYC).", "a reference gas, relaxed in r²SCAN in VASP, with its vibrations, 3 runs (2 atoms): 171 to 225 s each on 16 vCPUs (AMD EPYC).", "a reference gas, relaxed in PBEsol in VASP, with its vibrations, 3 runs (2 atoms): 78 to 195 s each on 16 vCPUs (AMD EPYC).", "a reference gas, relaxed in RPBE in VASP, with its vibrations, 3 runs (2 atoms): 80 to 177 s each on 16 vCPUs (AMD EPYC).", "a reference gas, relaxed in r²SCAN+rVV10 in VASP, with its vibrations, 3 runs (2 atoms): 389 to 766 s each on 16 vCPUs (AMD EPYC).", "single points in r²SCAN and r²SCAN+rVV10 in VASP, with Bader charges by critic2, and r²SCAN's levels on the fine mesh, 6 runs (108 to 109 atoms): 2,248 to 11,535 s each on 32 vCPUs (AMD EPYC, Intel Xeon).", "a PBEsol single point in VASP, on the coarse mesh, 6 runs (108 to 109 atoms): 445 to 680 s each on 16 vCPUs (AMD EPYC, Intel Xeon).", "a RPBE single point in VASP, on the coarse mesh, 6 runs (108 to 109 atoms): 521 to 962 s each on 16 vCPUs (AMD EPYC).", "a search for forms and paths with the learned potential PET-MAD-S 1.6, which only proposes structures (109 atoms): 1,029 s on 8 vCPUs (Intel Xeon).", "a search for forms and paths with the learned potential PET-OMat-S 1.0, which only proposes structures (109 atoms): 608 s on 8 vCPUs (AMD EPYC).", "the choice of the next runs, with any further paths from the learned potential PET-MAD-S 1.6, 5 runs: 2 to 741 s each on 4 vCPUs (AMD EPYC).", "a r²SCAN single point in VASP, to screen a proposed structure, 26 runs (109 atoms): 462 to 1,618 s each on 16 vCPUs (AMD EPYC, Intel Xeon).", "a r²SCAN relaxation in VASP, with the guest's force constants (109 atoms): 2,335 s on 32 vCPUs (AMD EPYC).", "a r²SCAN search for a saddle in VASP, with the guest's force constants and a descent to its ends, 4 runs (109 atoms): 2,582 to 5,210 s each on 32 vCPUs (AMD EPYC).", "PBEsol single points in VASP, with and without spin, 2 runs (109 atoms): 1,015 to 1,264 s each on 16 vCPUs (AMD EPYC, Intel Xeon)."]}